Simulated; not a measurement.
{"property": "the segregation of a surface solute to a step, and its effect on the step's energy", "crystal": "fcc Cu", "terrace": "(111)", "step": "the B step (close-packed, with a triangular microfacet)", "guest": "Co", "series": ["Solutes at the B step (close-packed, with a triangular microfacet) on Cu(111), by the guest", "Co as a solute at steps, by the surface and its step"], "method": "Plane-wave PAW DFT in VASP 6.6.1, in PBEsol, RPBE and LDA, with the datasets Co and Cu (made for PBE), a cutoff of 400 eV and 0.3 eV of first-order Methfessel–Paxton smearing, from which the energies are extrapolated to none. PBEsol relaxed the atoms, keeping their symmetry, until no force passed 0.017 eV/Å, with rough real-space projectors and 8 k-points in the whole zone. Each method's energy is a single point on that structure, stretched to the method's own bulk lattice, on 18 k-points in PBEsol and as dense a mesh in the others. The guest began with 2 μB (shared over all its dataset's valence electrons) in every run, with collinear spins, from a density without spin. The guest's moment is that within its PAW sphere. The LDA takes the place of r²SCAN+rVV10, in which Co in Cu ended in electronic states up to 0.3 eV apart, depending on its start. There is no spin–orbit, zero-point or thermal term. No reconstruction was tried, though some real faces and edges have one. The slab is a (332) vicinal face of 81 atoms, about 5 layers thick with its lowest 39 atoms held, whose terraces are 11.7 Å wide. It has one guest in each 7.6 Å along the steps. All sites share that cell and k-mesh, and the single points have a dipole correction. LDA's lattice gives it another mesh, of 20 points, so part of its difference from PBEsol may come from that.", "definitions": "The guest took the place of one Cu atom in the top layer: in the terrace's middle, in the step's edge, or in its foot, which is the lower terrace's first bare row. It was also added against the step, where the next row would begin, and in each sort of hollow in the terrace's middle. Those slabs have one more Cu atom, which is counted at the bulk metal's energy, as if it came from a kink. Deeper sites, kinks and pairs of guests weren't tried, and any of them may lie lower. The binding is the lowest energy in the terrace's middle less the lowest at the step, so a positive one means that the guest gathers at steps. The ratio of occupancies is the Boltzmann factor of that alone, for dilute guests in equilibrium. The change in the step's energy is for moving one guest from the terraces to each 7.6 Å of step. Distances are PBEsol's, with the edge and the terrace's plane taken at the unrelaxed sites, and neighbours' coordinates are along the step, across it towards the lower terrace, and up from the terrace. A change in the work function is from the clean slab's, is converged only to about 0.04 eV, and is left out where a run's density hadn't settled enough for that.", "known_errors": "This method missed our check against 30 observations of whether a guest gathers at steps, which asked it to beat always guessing steps. The sign of r²SCAN+rVV10's binding was right in 27 of the 29 that it was run on, and PBEsol's and RPBE's in 28 of 30, exactly as many as by that guess. Every wrong sign was that of a binding within about 0.06 eV of zero, and r²SCAN+rVV10's for Fe in Pt compared unlike magnetic states. The test is weak: only two of the observed guests stay on terraces, several were seen as rows and not as single atoms, and it doesn't test the binding's size. Those counts are for our usual k-mesh. On a denser one, r²SCAN+rVV10's binding of S on Cu(100) goes from just under zero to 0.02 eV, which makes that sign wrong too. The cell's size is the largest numerical error that we found. In PBEsol tests of guests on Cu, Mo and Ru, terraces about 1.5 times as wide moved the binding by 0.01 to 0.12 eV, which is 5 to 40% of those over 0.1 eV. From five to seven layers, that of Cu in Mo ranged from 0.30 to 0.35 eV. From five to eight, that of In in Cu fell from 0.13 to 0.09 eV, though on a denser k-mesh only from 0.11 to 0.10. Denser meshes moved four guests' bindings by at most 0.02 eV (17%), but that of S on a thinner slab of Cu(100) from 0.03 to 0.06 eV. For 40 guests on Cu and Ag that we chose for their sensitivity to the mesh, one 1.4 times as dense each way as our usual one moved the bindings by a median of 0.03 eV and by at most 0.05 eV, and those over 0.1 eV by 4 to 30%. On Al, a mesh 1.7 times as dense each way as our usual one moved them by up to 0.05 eV, which took that of Ag from 0.25 to 0.20 eV (20%). Relaxing in each method moved those of In and O on Cu, which have no spin, by under 0.01 eV (5%). In r²SCAN+rVV10 it lowered that of Mo in Cu, whose moment differs between methods, by 0.03 eV (19%). Randomly moved starts found no lower site in four cases.", "binding_to_the_step_eV": {"LDA": 0.26}, "energies_relative_to_that_in_the_terrace_eV": {"in the edge": {"LDA": 0.26}, "in the foot": {"PBEsol": -0.2, "LDA": -0.26}, "added against the step": {"PBEsol": 0.77, "RPBE": 0.63, "LDA": 0.82}, "added on the terrace": {"PBEsol": 1.61, "LDA": 1.79}}, "lowest_at_the_step": {"PBEsol": "in the foot", "RPBE": "in the foot", "LDA": "in the foot"}, "check_of_the_k_mesh": "On the relaxations' mesh, which is about 1.5 times as coarse each way, PBEsol's binding changes by +24 meV (12%), and its energies relative to the terrace by up to 77 meV.", "log10_of_the_ratio_of_the_best_step_site's_occupancy_to_the_best_terrace_site's": {"25 °C": {"PBEsol": 3.3, "RPBE": 2.2, "LDA": 4.3}, "200 °C": {"PBEsol": 2.1, "RPBE": 1.4, "LDA": 2.7}, "400 °C": {"PBEsol": 1.5, "RPBE": 1.0, "LDA": 1.9}}, "change_in_the_step's_energy_at_this_coverage_meV_per_ang": {"PBEsol": -26, "RPBE": -17, "LDA": -34}, "clean_step_energy_from_thicker_slabs_meV_per_ang": {"PBEsol": 119, "RPBE": 84, "LDA": 129}, "sites": [{"site": 1, "place": "in the terrace", "nearest_atoms": "3 Cu beneath the surface at 2.45 Å and 6 Cu of the terrace at 2.48 to 2.51 Å", "above_the_terrace's_plane_ang": -0.12, "energy_relative_to_that_in_the_terrace_eV": {"PBEsol": 0.0, "RPBE": 0.0, "LDA": 0.0}, "change_in_the_work_function_eV": {"PBEsol": 0.02}, "moment_muB": {"PBEsol": 1.3, "RPBE": 1.6, "LDA": 1.1}, "neighbours_from_the_guest_ang": ["Cu 1.26 0.70 -1.97", "Cu -1.26 0.70 -1.97", "Cu 0.00 -1.49 -1.95", "Cu 1.26 2.14 0.08", "Cu -1.26 2.14 0.08", "Cu 1.25 -2.15 0.14", "Cu -1.25 -2.15 0.14", "Cu 2.51 -0.01 0.09", "Cu -2.51 -0.01 0.09"]}, {"site": 2, "place": "in the edge", "nearest_atoms": "1 Cu beneath the surface at 2.35 Å, 2 Cu of the foot at 2.43 Å, 2 Cu of the terrace at 2.44 Å and 2 Cu of the edge at 2.51 Å", "beyond_the_edge_ang": -0.14, "above_the_edge_ang": -0.19, "energy_relative_to_that_in_the_terrace_eV": {"LDA": 0.26}, "change_in_the_work_function_eV": {"PBEsol": 0.0}, "moment_muB": {"PBEsol": 1.6, "RPBE": 1.8, "LDA": 1.4}, "neighbours_from_the_guest_ang": ["Cu 0.00 -1.32 -1.95", "Cu -1.26 0.93 -1.86", "Cu 1.26 0.93 -1.86", "Cu -1.26 -2.09 0.12", "Cu 1.26 -2.09 0.12", "Cu 2.51 0.05 0.06", "Cu -2.51 0.05 0.06"]}, {"site": 3, "place": "in the foot", "nearest_atoms": "2 Cu of the edge at 2.44 Å, 5 Cu beneath the surface at 2.48 to 2.53 Å, 2 Cu of the terrace at 2.49 Å and 2 Cu of the foot at 2.51 Å", "beyond_the_edge_ang": 0.75, "above_the_edge_ang": -2.12, "energy_relative_to_that_in_the_terrace_eV": {"PBEsol": -0.2, "LDA": -0.26}, "change_in_the_work_function_eV": {"PBEsol": 0.02}, "moment_muB": {"PBEsol": 1.1, "RPBE": 1.5, "LDA": 0.6}, "neighbours_from_the_guest_ang": ["Cu 1.24 -0.79 1.95", "Cu -1.24 -0.79 1.95", "Cu 1.26 0.70 -2.02", "Cu -1.26 0.70 -2.02", "Cu 1.25 2.15 0.08", "Cu -1.25 2.15 0.08", "Cu 2.51 0.04 0.05", "Cu -2.51 0.04 0.05", "Cu 0.00 -1.48 -2.03", "Cu 1.26 -2.20 -0.01", "Cu -1.26 -2.20 -0.01"]}, {"site": 4, "place": "added against the step", "nearest_atoms": "1 Cu of the foot at 2.32 Å, 2 Cu of the terrace at 2.41 Å and 2 Cu of the edge at 2.43 Å", "beyond_the_edge_ang": 2.02, "above_the_edge_ang": -0.24, "energy_relative_to_that_in_the_terrace_eV": {"PBEsol": 0.77, "RPBE": 0.63, "LDA": 0.82}, "change_in_the_work_function_eV": {"PBEsol": -0.1}, "moment_muB": {"PBEsol": 1.8, "RPBE": 1.9, "LDA": 1.6}, "neighbours_from_the_guest_ang": ["Cu 0.00 -1.30 -1.92", "Cu -1.27 0.94 -1.81", "Cu 1.27 0.94 -1.81", "Cu -1.25 -2.08 0.13", "Cu 1.25 -2.08 0.13"]}, {"site": 5, "place": "added on the terrace, in an hcp hollow", "nearest_atoms": "3 Cu of the terrace at 2.31 to 2.32 Å", "above_the_terrace's_plane_ang": 1.72, "energy_relative_to_that_in_the_terrace_eV": {"PBEsol": 1.61, "LDA": 1.79}, "moment_muB": {"PBEsol": 1.9, "LDA": 1.8}, "neighbours_from_the_guest_ang": ["Cu -1.31 -0.73 -1.76", "Cu 1.31 -0.73 -1.76", "Cu 0.00 1.51 -1.77", "Cu 0.00 -2.85 -1.66"]}, {"site": 6, "place": "added on the terrace, in an fcc hollow", "nearest_atoms": "3 Cu of the terrace at 2.31 to 2.32 Å", "above_the_terrace's_plane_ang": 1.71, "energy_above_this_place's_lowest_in_the_relaxations_eV": {"PBEsol": 0.01}, "moment_muB": {"PBEsol": 2.0}}], "clean_slab_in_PBEsol": {"work_function_eV": 4.74, "atom_of_the_terrace": {"neighbours_within_3.0_ang": 9, "filled_d_states'_centre_relative_to_the_Fermi_level_eV": -2.63}, "atom_of_the_foot": {"neighbours_within_3.0_ang": 11, "filled_d_states'_centre_relative_to_the_Fermi_level_eV": -2.85}, "atom_of_the_edge": {"neighbours_within_3.0_ang": 7, "filled_d_states'_centre_relative_to_the_Fermi_level_eV": -2.46}}, "bulk_lattices_ang": {"PBEsol": {"a": 3.57}, "RPBE": {"a": 3.677}, "LDA": {"a": 3.528}}, "failures": ["There is no result for a single point with the guest in RPBE. Its self-consistent calculation in RPBE didn't converge."], "run_times": ["PBEsol fit of a bulk lattice, in VASP (1 atoms): 50 s on 16 vCPUs (AMD EPYC).", "RPBE fit of a bulk lattice, in VASP (1 atoms): 55 s on 16 vCPUs (AMD EPYC).", "LDA fit of a bulk lattice, in VASP (1 atoms): 34 s on 16 vCPUs (AMD EPYC).", "PBEsol relaxation of a slab, in VASP (27 atoms): 444 s on 16 vCPUs (AMD EPYC).", "PBEsol relaxation of a slab, in VASP, 6 runs (81 to 82 atoms): 1,552 to 5,790 s each on 32 vCPUs (AMD EPYC).", "PBEsol relaxation of a slab, in VASP, which ended unfinished, 2 runs (82 atoms): 7,624 to 8,566 s each on 32 vCPUs (AMD EPYC).", "PBEsol single point of a slab, in VASP, 7 runs (81 to 82 atoms): 619 to 3,317 s each on 32 vCPUs (AMD EPYC, Intel Xeon).", "RPBE single point of a slab, in VASP, 4 runs (81 to 82 atoms): 2,455 to 4,482 s each on 32 vCPUs (AMD EPYC).", "LDA single point of a slab, in VASP, 5 runs (81 to 82 atoms): 2,453 to 6,132 s each on 32 vCPUs (AMD EPYC, Intel Xeon).", "single point of a slab in VASP, with no result: 25,469 s on 32 vCPUs (AMD EPYC)."]}